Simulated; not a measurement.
{"property": "nucleation of a metal on a surface: a small cluster", "metal": "W", "atoms": 3, "substrate": "Ru(0001), with a full layer of H in fcc hollows", "series": ["W clusters on Ru(0001), with a full layer of H in fcc hollows, by the number of atoms", "Clusters of 3 atoms on Ru(0001), with a full layer of H in fcc hollows, by the metal", "Clusters of 3 W atoms, by the substrate"], "slab": "The slab was cut from the bulk crystal, with 4 atomic layers. The lowest 2 are held at the bulk's places. Its cell has 80 atoms.", "method": "Plane-wave PAW DFT, with a dipole correction, a 3×3 k-mesh and 0.15 eV of Gaussian smearing, from which the energies are extrapolated to none. r²SCAN+rVV10 (cutoff 510 eV) chose the structures. RPBE (510 eV) and PBEsol (510 eV) relaxed those again wherever they give a value, with no wider search. All are on r²SCAN+rVV10's lattice. In the DFT code each final energy had a search for lower electronic states with collinear spins, which doesn't try every magnetic order. There is no spin–orbit, zero-point or thermal term, and no vibrations were calculated. The free atom is in each method's lowest state, which needn't be the real atom's.", "search": "The learned potentials PET-MAD-S v1.6.0 and PET-OMat-S v1.0.0 (with D3) and a third one relaxed 594 random, grown and altered starts, some of them as deep as the lone adatom, and any that split or came within 4.3 Å of its periodic image was dropped. r²SCAN+rVV10 at 450 eV on a 2×2 k-mesh shifted off Γ began to relax 12 of their low structures, and went on with 3, of which 1 had the full settings. A potential also chose some of the relaxations' steps, but every structure here ends on DFT's own forces (at most 0.06 eV/Å, or 0.08 in the other relaxed methods). The lone adatom was relaxed from a structure that another search had found.", "definitions": "On the learned potentials most of this metal's clusters break bonds of this surface, so flat and heaped ones aren't compared. The energies are of the lowest structure that was met by relaxing clusters onto the surface, and include any reaction, so the binding against free atoms is only a lower bound. A positive binding is a gain.", "known_errors": "This method missed our own marks against measurements. In r²SCAN+rVV10, dimers' binding on metals had a median error of 47% (0.09 eV; always guessing the measured median gives 34%), too strong in 6 of 14, with the right sign in 10 of 11 changes over 0.1 eV. Lone atoms' binding, nearly all on metals, had a median error of 26% (0.53 eV; always guessing the measured median gives 15%), too strong in 21 of 26, with the right sign in 48 of 62 changes over 0.1 eV. Whether the flat cluster of six is the lower gave the observed wetting in 50 of 59 pairs, and wrongly said 'wets' in 9 and 'does not wet' in 0, while guessing that metals alone are wetted gets 50. No nitride, silica or passivated face was among these. A search of twice the effort from another seed, on 5 random pairs of this sort, ended over 0.1 eV lower for 3 of 10 structures and as much higher for 1 (by at most 0.6 eV, or 4% of that one's binding against free atoms).", "doubts": ["Some of these results are doubtful; see the notes after them."], "energies_eV": {"binding per atom, against lone adatoms": {"r²SCAN+rVV10": 1.32, "RPBE": 1.27, "PBEsol": 1.48}, "energy per atom over the bulk metal": {"r²SCAN+rVV10": 1.52, "RPBE": 1.33, "PBEsol": 1.54}, "binding per atom, against free atoms": {"r²SCAN+rVV10": 6.83, "RPBE": 6.32, "PBEsol": 7.61}}, "agreement_on_the_sign": {"binding per atom, against lone adatoms": "all 3 methods agree"}, "structures_in_r²SCAN+rVV10": {"surface_cell_ang": [[10.79, 0.0], [-5.39, 9.34]], "lowest": {"shape": "planar", "distances_between_neighbours_ang": [2.44, 2.44, 2.44], "each_atom's_nearest_in_the_slab_ang": ["H 1.88, H 1.93, Ru 2.53, Ru 2.57", "H 1.88, H 1.93, Ru 2.53, Ru 2.57", "H 1.88, H 1.93, Ru 2.53, Ru 2.57"], "heights_over_the_clean_slab's_highest_atom_but_H_ang": [2.14, 2.14, 2.14], "slab_bonds_parted": {"H–Ru": 9}, "largest_move_of_a_slab_atom_but_H_ang": 0.11, "bader_charge_e": 2.63, "atoms'_Hirshfeld_moments_muB": [0.0, 0.0, 0.0], "moment_of_the_cell_muB": 0.0, "work_function_eV": 4.28, "binding_within_the_cluster_lifted_off_and_frozen_eV": 7.31, "binding_of_that_frozen_cluster_to_the_slab_eV": 13.18, "distance_to_its_periodic_image_ang": 8.7, "atoms_from_its_middle_ang": ["W 0.75 1.19 0.00", "W -1.41 0.06 0.00", "W 0.65 -1.25 0.00"], "nearest_slab_atoms_ang": ["H -0.69 1.41 1.17", "H -0.87 -1.31 1.17", "H 1.57 -0.10 1.17", "H 2.64 1.51 -1.01", "H -2.63 1.53 -1.01", "H -0.01 -3.05 -1.01", "Ru 1.35 2.37 -2.17", "Ru -2.72 -0.02 -2.17", "Ru 1.38 -2.35 -2.17", "Ru 0.00 0.00 -2.15", "H -4.00 -0.77 -1.09", "H 1.34 3.85 -1.09", "H 2.66 -3.08 -1.09", "Ru 2.65 0.00 -2.04", "Ru -1.33 -2.29 -2.04", "Ru -1.32 2.30 -2.04"]}}, "lone_adatom": {"binding_against_the_free_atom_eV": {"r²SCAN+rVV10": 5.5, "RPBE": 5.05, "PBEsol": 6.13}, "in_r²SCAN+rVV10": {"each_atom's_nearest_in_the_slab_ang": ["H 1.76, H 1.87, Ru 2.31, Ru 2.31, Ru 2.60"], "heights_over_the_clean_slab's_highest_atom_but_H_ang": [1.75], "slab_bonds_parted": {"H–Ru": 7}, "largest_move_of_a_slab_atom_but_H_ang": 0.14, "bader_charge_e": 1.21, "atoms'_Hirshfeld_moments_muB": [0.0], "moment_of_the_cell_muB": 0.0, "work_function_eV": 5.11}}, "free_atom's_unpaired_electrons": {"r²SCAN+rVV10": 6.0, "RPBE": 6.0, "PBEsol": 6.0}, "bulk_metal_cohesive_energy_eV": {"r²SCAN+rVV10": 8.35, "RPBE": 7.66, "PBEsol": 9.14}, "clean_slab_in_r²SCAN+rVV10": {"work_function_eV": 5.06}, "other_runs": "Those of the lone adatom, the clean slab and the other references are in this pair's record of two atoms, and each smaller cluster's in its own.", "notes_on_the_results": {"doubts": ["On the learned potentials, bonds of the slab parted under 94% of the clusters of four that were let down on it. Such structures are many, so a lower one may well have been missed, for the lone adatom too."]}, "run_times": ["relaxations with a learned potential, and not DFT, 2 runs (83 atoms): 9 to 26 s each on one shared H100.", "search for a cluster's structures on the learned potential PET-MAD-S v1.6.0 (83 atoms): 831 s on 8 vCPUs (Intel Xeon).", "search for a cluster's structures on the learned potential PET-OMat-S v1.0.0 (83 atoms): 514 s on 8 vCPUs (Intel Xeon).", "r²SCAN+rVV10 points of a first look at a cluster, in the DFT code, 5 runs (83 atoms): 353 to 603 s each on 8 vCPUs (AMD EPYC 9755, Intel Xeon).", "r²SCAN+rVV10 points of a first look at a cluster (first steps chosen on PET-MAD-S v1.6.0, corrected to them), in the DFT code (83 atoms): 401 s on 8 vCPUs (AMD EPYC 9755).", "r²SCAN+rVV10 points of a first look at a cluster (first steps chosen on PET-OMat-S v1.0.0, corrected to them), in the DFT code, 2 runs (83 atoms): 445 to 522 s each on 8 vCPUs (AMD EPYC 9755).", "r²SCAN+rVV10 points that relax a cluster, with the search for lower states (first steps chosen on PET-MAD-S v1.6.0, corrected to them), in the DFT code (83 atoms): 2,317 s on 16 vCPUs (Intel Xeon).", "search for a cluster's structures at the lone adatom's depth, on the learned potential PET-MAD-S v1.6.0 (83 atoms): 222 s on 16 vCPUs (AMD EPYC).", "search for a cluster's structures at the lone adatom's depth, on the learned potential PET-OMat-S v1.0.0 (83 atoms): 84 s on 16 vCPUs (Intel Xeon).", "r²SCAN+rVV10 points of a first look at a cluster (first steps chosen on PET-MAD-S v1.6.0, corrected to them), in the DFT code, 2 runs (83 atoms): 23 to 24 s each on one H100.", "r²SCAN+rVV10 points of a first look at a cluster (first steps chosen on PET-OMat-S v1.0.0, corrected to them), in the DFT code, 2 runs (83 atoms): 20 s each on one H100.", "RPBE points that relax a cluster, with the search for lower states (first steps chosen on PET-MAD-S v1.6.0, corrected to them), in the DFT code (83 atoms): 496 s on 16 vCPUs (Intel Xeon 6975P-C).", "PBEsol points that relax a cluster, with the search for lower states (first steps chosen on PET-MAD-S v1.6.0, corrected to them), in the DFT code (83 atoms): 880 s on 16 vCPUs (AMD EPYC 9755).", "r²SCAN+rVV10 single points of a cluster lifted off its slab, with the search for lower states, in the DFT code (3 atoms): 234 s on 8 vCPUs (AMD EPYC 9755)."]}